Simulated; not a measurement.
{"film": "amorphous In–Zn oxide (In:Zn = 1:5)", "defect": "an added N₂ molecule", "series": "N₂ molecules in amorphous In–Zn oxide (In:Zn = 1:5), from site to site", "method": "Plane-wave PAW DFT in our DFT code, at the one k-point (¼, ¼, ¼) and at the film's own fixed lattice. r²SCAN found the structures, with the middle of a smooth cutoff at 330 eV in the searches and then at 540 eV. HSE06, DD-PBE0 and HISS are single points at those structures, at 510 eV. DD-PBE0 has 1/ε∞ = 0.253 of exact exchange, by the film's calculated ε∞, and HISS is a double range-separated hybrid. An even number of electrons was relaxed without spin, and then tested for a lower magnetic state in r²SCAN, but not in the hybrids. \"HSE06, relaxed\" is no single point, but has each structure converged again in HSE06. At each charge DFT relaxed starting structures about the site. Where a first round of those gave a form of the wanted sort, with an even number of electrons, a learned potential proposed more. The lowest form of that sort was taken, which needn't be the lowest in the cell. Where hops were searched, it then settled, step by step, into any lower minimum that it reaches with its charge kept, either over less than 0.2 eV or, if that minimum is no hop away, by a way no higher than its lowest hop. The film wasn't annealed about it. Only whole, neutral N₂ was searched. The first starts lay within about 3.5 Å of the chosen O, and were followed wherever they relaxed to. No dispersion correction was added, which would lower a molecule's energy in the film. Its turning and rattling are treated as harmonic vibrations, which is crude in a wide void. A formation energy counts from the free molecule at rest. The edges are from a 2×2×2 mesh through Γ. Electrons that spread over more than a quarter of the atoms are the band's, and give no value. Atoms' charges and spins, lengths and harmonic wavenumbers are r²SCAN's, the last with all but the defect's own atoms held. A free energy adds the ideal gases, those atoms' modes and an O₂'s spin states, less the chosen O's three modes for each O of the film that those atoms include or replace, and no other change in the film's vibrations or edges. To see whether the glass itself had relaxed, each of r²SCAN's forms was undone and relaxed, which can miss a gain. A form one hop away wasn't, and may include one. It's the end of a hop that was recorded, and others may end lower. In, Ga and Zn count as bonded to O, F or N within 2.65, 2.35 and 2.5 Å, and to Cl within 0.35 more. Two anions are bonded within 2.1 Å, or 2.3 with Cl. A metal's count of O leaves out an added O₂. Its bond to O is broken or made if it passes that length by 0.15 Å on both sides. Coordinates are in Å from the middle of the defect's anions, or from the O that has most of a lone hole, as are a form's distances to the chosen site and to other forms. The film's change leaves out any atom that is added or taken out, with its bonds.", "film's_making": "The film is modelled by 6 cubic, periodic and stoichiometric cells of 150 atoms, with no surface and no hydrogen of their own. A learned potential cooled each from a melt, at 30 K/ps from 1,900 to 700 K, at no pressure. Most compositions were cooled more slowly, but those like this one then tend to crystallise. 2 more of this film's cells were dropped for beginning to crystallise. r²SCAN relaxed the cells to zero pressure, though a cube keeps a shear stress of about 1 GPa, and aged them: it put a vacancy (neutral, and +2) or a proton at each O, or a hydride beside each metal atom, relaxed, undid that and relaxed again, and kept any form that was over 0.04 eV lower with no O–O or metal–metal bond. A wider search can still find lower ones. A sputtered or ALD film isn't made so, and its structure may differ.", "known_errors": "At 30 sites of ten such defects in three compositions, r²SCAN's search was repeated with up to twice the starts and other random shakes. Of their 55 forms, 51 kept their energy within 0.05 eV. The other four differed by 0.3 to 0.5 eV (20 to 35% of r²SCAN's mean gap), two each way, so a search can miss a lower form. In cells four times as large, relaxed again in r²SCAN at the lower cutoff and with no new search, 55 formation energies moved by 0.13 eV, and 39 levels by 0.12 (root mean squares; both about 9% of that gap). Those of charged added O, of two holes and of two trapped electrons moved by up to 0.5. At the same structures, 16 r²SCAN levels differed in VASP by 0.04 eV, and 47 formation energies by 0.08 (root mean squares; 3 and 6% of that gap).", "lab_check": "No energy or level of this defect in an amorphous film was compared with a measurement, so those and their trends with composition are unchecked.", "cell": {"atoms": "In12 Zn60 O78", "side_Å": 12.24, "film's_density_g/cm³": 5.92}, "site": "cell 2, site 92, an O that was chosen beside its cell's widest void", "cell's_gap_eV": {"r²SCAN": 0.86, "HSE06": 1.95, "DD-PBE0": 2.67, "HISS": 2.81, "HSE06, relaxed": 1.99}, "charges": [{"charge": "0", "starting_structures": "27", "it_is": "an N₂ molecule", "bonds": ["N–N at 1.102 Å"], "its_anions": [{"atom": "N", "its_metals_(and_how_many_O_each_has)": "Zn at 2.33 Å (4 O), Zn at 2.47 Å (4 O)", "Bader_charge_e": -0.1}, {"atom": "N", "its_metals_(and_how_many_O_each_has)": "Zn at 2.40 Å (4 O), Zn at 2.45 Å (4 O)", "Bader_charge_e": -0.12}], "from_the_chosen_site_Å": 2.51, "film's_change": {"furthest_move": "O by 0.25 Å"}, "atoms_within_3.5_Å_xyz": "N -0.19 0.03 0.52; N 0.19 -0.03 -0.52; O 2.03 1.42 0.11; O -1.08 -2.25 0.69; Zn 0.79 1.69 1.81; O -2.25 0.50 -1.31; Zn -0.11 -2.46 -1.11; Zn 2.53 -0.37 -0.90; O -0.46 2.68 0.60; O 1.74 -2.13 -0.58; Zn -0.85 0.55 -2.65; Zn -0.18 -1.57 2.40; In -2.68 -1.17 -0.06; Zn -2.23 1.91 0.37; O -0.63 -1.40 -2.71; O 0.80 0.14 3.01; In 0.89 2.83 -1.03; O -2.76 0.40 1.51; O 0.95 1.68 -2.83", "its_own_atoms'_wavenumbers_cm⁻¹": [2273, 327, 305, 252, 233, 180], "formation_energy_eV": {"r²SCAN": 2.06, "HSE06": 2.59, "DD-PBE0": 2.57, "HISS": 2.51, "HSE06, relaxed": 2.58}, "to_add_for_a_free_energy_eV": {"against": "1 bar of N₂", "100 °C": 0.65}}], "note_on_the_runs": "A run of rough relaxations has up to four, with the time of all and the steps of the longest.", "run_times": ["rough r²SCAN relaxations of a search, in our DFT code, 9 runs (150 to 152 atoms): 68 to 826 s each on 4 vCPUs (AMD EPYC, Intel Xeon).", "relaxations with a learned potential, and not DFT (152 atoms): 9 s on one shared H100.", "r²SCAN relaxation and single point, in our DFT code, 2 runs (150 to 152 atoms): 185 to 249 s each on 8 vCPUs (AMD EPYC, Intel Xeon).", "single points in HSE06, DD-PBE0, HISS, with the search for lower states, in our DFT code, 2 runs (150 to 152 atoms): 37 to 47 s each on one H100.", "HSE06 relaxation and single point, in our DFT code, 2 runs (150 to 152 atoms): 25 to 26 s each on one H100.", "r²SCAN force constants by finite differences, in our DFT code, 2 runs (150 to 152 atoms): 153 to 256 s each on 8 vCPUs (AMD EPYC).", "the molecule N₂ in each method, with its modes, in our DFT code (2 atoms): 181 s on 8 vCPUs (AMD EPYC).", "single points in r²SCAN, HSE06, DD-PBE0, HISS, with the search for lower states, in our DFT code (150 atoms): 101 s on one H100.", "single points in HSE06, with the search for lower states, in our DFT code (150 atoms): 36 s on one H100."]}